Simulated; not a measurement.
{"formula": "Cs2ZnTiSe4", "space_group": "Fddd", "property": "Bader charges", "method": {"name": "r²SCAN+rVV10, with Bader's analysis of the density", "program": "our DFT code", "known_error": "In our tests on over 100 crystals, our DFT code's and VASP's mean charges of an element differed by 0.01 e in the median, and by about 0.3 e at most, in perchlorates, where our DFT code's match a calculation with all the electrons."}, "notes": ["A Bader charge is not an oxidation state: in a salt it's usually smaller, and in an alloy it also counts how the atoms share the space.", "Our own script averages the atoms' charges, and gives any maximum of the density on a bond between two like atoms of a non-metal or metalloid to those atoms.", "The remaining notes are on the crystal's structure and ground state.", "The gap in r²SCAN+rVV10 is typically 20 to 30% too narrow, by our tests."], "values": {"mean_charges_e": {"Cs": 0.81, "Zn": 0.73, "Ti": 1.65, "Se": -1.0}, "mean_basin_volumes_Å3": {"Cs": 39.4, "Zn": 14.5, "Ti": 10.8, "Se": 40.6}}, "structure": {"origin_choice": 2, "cell": {"a": 5.928, "b": 14.224, "c": 25.297}, "sites": [["Cs", "16g", 0.125, 0.125, 0.4465], ["Zn", "8a", 0.125, 0.125, 0.125], ["Ti", "8b", 0.125, 0.125, 0.625], ["Se", "32h", 0.1157, 0.2795, 0.9285]], "relaxed_in": "r²SCAN+rVV10", "starting_structure": "a guess, made by putting other elements into another crystal's structure, and relaxing or resizing it with learned potentials"}, "ground_state": {"method": "r²SCAN+rVV10", "program": "our DFT code", "energy_above_hull_meV_per_atom": 0, "magnetic_order": "none"}, "run_times": {"this_property": ["Our DFT code, r²SCAN+rVV10 single point with Bader charges (16 atoms, 80 k-points): 28 s on 16 vCPUs (Intel Xeon)."]}}